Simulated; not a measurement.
{"formula": "Ba3In2MoO9", "space_group": "Immm", "property": "lattice thermal conductivity", "of": {"temperature_K": 300}, "method": {"name": "the phonons' Boltzmann equation with three-phonon, four-phonon and isotope scattering, and wave-like tunnelling between branches, on forces from r²SCAN", "program": "The DFT code, phono3py 4.13 and FourPhonon 1.3, with our own scripts for the force constants", "known_error": "In our test of r²SCAN near 300 K on 44 crystals that are bonded in three dimensions, it lay typically 13% above single crystals' measured values and 50% above polycrystals', and one in ten was off by a factor of 2."}, "notes": ["The crystal is taken as perfectly ordered, and any mixing of its elements on one kind of site, as in a solid solution, would usually lower the conductivity, and greatly if their masses differ widely.", "The conductivity is a mean over directions, for the perfect lattice as it is at 0 K, whether or not that survives to this temperature.", "The force constants were fitted to the forces in 48 randomly displaced supercells, with Born charges found by perturbation theory with r²SCAN.", "The strongest bonds set the cubic forces' share, which says little of a loosely held atom.", "The carriers' medians are weighted by the heat that each mode carries, and that of the free path needn't be the product of the other two. These medians follow whichever modes still carry the heat, so more scattering can raise them.", "Branches are counted from the lowest at each wavevector.", "The phonons' mesh has 210 wavevectors, and a listed mode's share of the heat is that of all its equivalent wavevectors together. The modes nearest Γ also stand for the longer waves that the mesh misses, so their shares, and those of the lowest frequencies, depend on the mesh. The four-phonon rates are sampled at random, so the lifetime and share of a mode that is scattered mostly that way can be far off.", "Tunnelling between branches is in the conductivity, and is left out of the shares of the heat and of the medians.", "An element's sites are numbered in the order in which the structure lists them.", "Wavevectors q are in the reciprocal axes of the conventional cell.", "The remaining notes are on the crystal's structure and ground state.", "The gap in r²SCAN is typically 20 to 30% too narrow, by our tests."], "caution": "The crystal's structure or ground state is in some doubt; see the notes after the results.", "structure": {"cell": {"a": 5.889, "b": 8.325, "c": 17.669}, "sites": [["Ba", "4g", 0, 0.2345, 0], ["Ba", "8l", 0, 0.2583, 0.3375], ["In", "2b", 0, 0.5, 0.5], ["In", "2c", 0.5, 0.5, 0], ["In", "4i", 0, 0, 0.1702], ["Mo", "4j", 0.5, 0, 0.3335], ["O", "4h", 0, 0.2424, 0.5], ["O", "8l", 0, 0.2696, 0.1715], ["O", "8m", 0.2495, 0, 0.0872], ["O", "8m", 0.2631, 0, 0.2564], ["O", "8m", 0.2718, 0, 0.4096]], "relaxed_in": "r²SCAN", "starting_structure": "a guess, made by putting other elements into another crystal's structure, and relaxing or resizing it with learned potentials"}, "values": {"conductivity_W_per_m_K": 2.4, "conductivity_by_axis_W_per_m_K": {"a": 2.4, "b": 2.6, "c": 2.2}, "isotopically_pure_conductivity_W_per_m_K": 2.4, "conductivity_in_100_nm_grains_W_per_m_K": 2.1, "conductivity_by_axis_within_one_100_nm_grain_W_per_m_K": {"a": 2.2, "b": 2.3, "c": 1.9}, "frequency_below_which_heat_is_carried_in_100_nm_grains_cm-1": {"50%": 74, "90%": 233}, "percent_of_heat_by_the_lowest_three_branches_in_100_nm_grains": 45, "lattice_thermal_diffusivity_mm2_per_s": 1.0, "isochoric_heat_capacity_MJ_per_m3_K": 2.38, "heat_carriers": {"median_free_path_nm": 9.0, "median_speed_km_per_s": 2.6, "median_lifetime_ps": 3.5, "percent_of_heat_capacity_that_carries_half_the_heat": 1.1}, "frequency_below_which_heat_is_carried_cm-1": {"50%": 64, "90%": 202}, "percent_of_heat_by_frequency_cm-1": {"0 to 50": 36, "50 to 100": 28, "100 to 150": 19, "150 to 200": 7, "200 to 250": 3, "250 to 300": 2, "300 to 350": 1, "over 350": 4}, "percent_of_heat_by_branch": {"1": 16, "2": 21, "3": 15, "4": 4, "5": 1, "6": 1, "7 to 90": 41}, "modes_that_carry_the_most_heat": [{"branch": 3, "at": "q = (0, 0, 1/3)", "equivalent_wavevectors": 2, "frequency_cm-1": 37, "speed_km_per_s": 5.7, "lifetime_ps": 18, "percent_of_heat": 4.7}, {"branch": 3, "at": "q = (0, 1/5, 0)", "equivalent_wavevectors": 2, "frequency_cm-1": 47, "speed_km_per_s": 5.5, "lifetime_ps": 8.7, "percent_of_heat": 3.0}, {"branch": 3, "at": "q = (0, 1/5, 1/3)", "equivalent_wavevectors": 4, "frequency_cm-1": 58, "speed_km_per_s": 5.1, "lifetime_ps": 6.2, "percent_of_heat": 2.9}, {"branch": 2, "at": "q = (0, 0, 1/3)", "equivalent_wavevectors": 2, "frequency_cm-1": 21, "speed_km_per_s": 3.2, "lifetime_ps": 33, "percent_of_heat": 2.7}, {"branch": 2, "at": "q = (1/7, 1/5, 1/3)", "equivalent_wavevectors": 8, "frequency_cm-1": 41, "speed_km_per_s": 2.8, "lifetime_ps": 9.1, "percent_of_heat": 2.4}, {"branch": 2, "at": "q = (0, 1/5, 0)", "equivalent_wavevectors": 2, "frequency_cm-1": 26, "speed_km_per_s": 3.1, "lifetime_ps": 22, "percent_of_heat": 2.3}, {"branch": 1, "at": "q = (0, 1/5, 0)", "equivalent_wavevectors": 2, "frequency_cm-1": 26, "speed_km_per_s": 3.1, "lifetime_ps": 19, "percent_of_heat": 2.1}, {"branch": 2, "at": "q = (1/7, 0, 1/3)", "equivalent_wavevectors": 4, "frequency_cm-1": 33, "speed_km_per_s": 3.0, "lifetime_ps": 13, "percent_of_heat": 2.1}], "heat_capacity_weighted_anharmonic_linewidth_percent_of_frequency": 4.0, "cubic_forces_at_classical_thermal_displacements_percent_of_harmonic": 16, "four_phonon_percent_of_heat_carrying_phonons_scattering": 19, "tunnelling_percent_of_conductivity": 31}, "ground_state": {"method": "r²SCAN", "program": "dft", "energy_above_hull_meV_per_atom": 0, "magnetic_order": "none"}, "notes_on_the_results": {"notes": ["The conductivity would be 21% higher without four-phonon scattering, and 1% lower in the relaxation-time approximation.", "Our own correction for the longest sound waves, which phono3py's mesh samples poorly, gives 10% of the conductivity.", "The grains' walls are taken to scatter every phonon. The conductivity in grains includes 0.74 W/(m K) of tunnelling, which was calculated again with the walls' scattering added to the modes' widths. The values by axis within one grain include tunnelling.", "Tunnelling isn't calculated again for the mean values without four-phonon scattering and with one isotope of each element, but is held at 0.74 W/(m K).", "By the fitted force constants, the lowest optical mode at Γ is 37 cm⁻¹, with 99% of its kinetic energy on O (28% on O1 and 25% on O2); and the lowest mode of the waves that double the cell, at the zone-boundary point q = (0, 0, 1), is 53 cm⁻¹, moving the atoms mostly along a, with 70% of its kinetic energy on Ba (44% on Ba1 and 26% on Ba2) and 22% on In. Under 40 cm⁻¹ the fit can be off by tens of cm⁻¹, and can hide a weak instability. A mode can be low because its atoms are heavy, so these shares needn't show which atom is held most loosely.", "A separate calculation of its harmonic spectrum, by frozen waves, found no imaginary mode at its own wavevectors.", "The remaining notes are on the crystal's structure and ground state.", "Learned potentials relaxed some other structures of this formula and put them higher, and DFT didn't calculate them, so one may still be lower."]}, "run_times": {"this_property": ["Drawing of randomly displaced supercells: 3 s on 4 vCPUs (AMD EPYC).", "r²SCAN single point, 52 runs: from 9 s (120 atoms, 2 k-points) to 46 s (150 atoms, 6 k-points) on 16 vCPUs, summing to 16 min.", "r²SCAN DFPT permittivity and Born charges with their ground state (30 atoms, 48 k-points, further k-points of its own for the field's response): 38 s on 16 vCPUs (AMD EPYC).", "phono3py and FourPhonon, phonon Boltzmann transport with three-phonon scattering and randomly sampled four-phonon processes, after a fit of force constants to given forces (30 atoms, 210 three-phonon q-points): 6.9 min on 16 vCPUs (AMD EPYC).", "Together these used 6.4 vCPU-hours."]}}